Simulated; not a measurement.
{"title": "F dissolved in Ru₂Al₃, between its sites and at its vacancies", "series": ["F in intermetallic compounds, at vacancies", "F in intermetallic compounds, between the sites", "Light impurities in Ru₂Al₃, at Al vacancies", "Light impurities in Ru₂Al₃, at Ru vacancies", "Light impurities in Ru₂Al₃, between the sites"], "method": "Plane-wave PAW DFT in VASP 6.6.1, in a neutral periodic cell of the ideal crystal, of fixed size, with no spin–orbit coupling. The supercells have no spin, though PBEsol tested the guest's main structures for a moment. The learned potentials PET-MAD-S 1.6 and PET-OMat-S 1.0 proposed structures and shaped the optimiser's steps, and give none of the values. r²SCAN relaxed them with quicker settings: a coarse 2×2×2 k-mesh, a smearing of 0.2 eV, a cutoff of 400 eV, and softer PAW datasets, some with fewer semicore shells. Those also gave the guest's force constants, by central differences with the host held still. Its final energies are single points at 500 eV, with the recommended or harder datasets, on a 5×5×5 mesh in the coarse mesh's density (Harris's energy), extrapolated from a smearing of 0.1 eV to none. For those each structure was given any symmetry that it had within 0.1 Å, and stretched to those datasets' lattice, which was relaxed at 800 eV. r²SCAN+rVV10, PBEsol and RPBE gave single points at those structures on the coarse mesh, stretched to each one's own lattice (for r²SCAN+rVV10 only to first order, by the pressure), and take r²SCAN's correction for the mesh and its force constants. Each relaxed its own gases and elements.", "search": "Each potential relaxed the guest from starts all over the crystal and within 2.8 Å of each vacancy, and shook the lowest forms. Forms with a neighbour of another element in the vacancy, and the guest at that neighbour's site, were also sought. r²SCAN screened the unlike low ones by single points, and relaxed the likeliest. A lower form can be missed, and the guest meets no other defect or guest. Twenty random cases were searched again, harder and from another seed but with the same potentials. They gave no lower interstitial, and one trap that was 0.04 eV lower. ", "definitions": "A solution energy is that of putting one guest atom in the crystal, in the lowest form found, and is positive where that costs energy. It's static unless it has the zero-point energies, of the guest and the gas alone. At a vacancy the guest may take the empty site or lie beside it, and the removed atom joins its own pure element (face-centred cubic Al; hexagonal close-packed Ru), so those energies are lower in a crystal that is poor in that element, and the sites are not for one equilibrium. A binding energy is that gained when an interstitial guest meets a vacancy that is already there. A solubility is the guests per host atom in equilibrium with 1 bar of each named gas, for an ideal gas and guests that don't meet. Above about −2 it only says how far the guest's activity must fall for the solution to be dilute, and any compound that the guest forms with the host would cap it. Values at a temperature count the guest's own harmonic vibrations and its equivalent places, but not the host's vibrations, expansion, melting or changes of phase, which can be worth a decade or two. A relaxation volume is the defect's swelling of the crystal at a fixed shape: the rise in the cell's pressure times its volume, over the bulk modulus for an even scaling of the perfect crystal. A free crystal's can differ much where the crystal is anisotropic or its atoms shift under pressure, and a small one even in sign. The strain energy is roughly what the even swelling would release, and hasn't been taken off.", "known_errors": "We found no sound measurement for this sort of guest and host, so these values are unchecked. In tests, a still finer mesh moved solution and binding energies by up to 0.07 eV (6%) in eight cases, harder datasets at 600 eV by up to 0.04 eV (1%) in six, and a self-consistent density moved five solution energies by up to 0.03 eV (1%). Seventeen metals' vacancies were within 3% of a second program's. The fine mesh's own correction can be 0.6 eV (20 to 60%), so the other methods, which borrow it, aren't wholly independent. The cell's size wasn't tested. Relaxation volumes come from the coarse mesh, and were up to 12% off for five interstitials, and probably about 20% for copper's vacancy, though one doubtful test gave 50%.", "host": {"name": "Ru₂Al₃", "structure": "Os₂Al₃ type", "space_group": "I4/mmm (139)", "r²SCAN lattice constants, Å": [3.077, 3.077, 14.277], "r²SCAN bulk modulus, under a uniform stretch with no relaxation, GPa": 199, "supercell": "125 sites, about 13 Å or more from their images", "formation energy, eV per atom": {"r²SCAN": -0.78, "r²SCAN+rVV10": -0.76, "PBEsol": -0.67, "RPBE": -0.68}, "r²SCAN mean Bader charges, e": {"Ru": -2.85, "Al": 1.9}}, "forms": {"as an interstitial": {"solution energy, eV": {"from F₂ gas": {"static": {"r²SCAN": -0.3, "r²SCAN+rVV10": -0.35, "PBEsol": -0.19, "RPBE": 0.11}, "with zero-point energies": {"r²SCAN": -0.28, "r²SCAN+rVV10": -0.33, "PBEsol": -0.17, "RPBE": 0.13}}, "from HF, leaving H₂": {"static": {"r²SCAN": 2.53, "r²SCAN+rVV10": 2.47, "PBEsol": 2.61, "RPBE": 2.8}, "with zero-point energies": {"r²SCAN": 2.47, "r²SCAN+rVV10": 2.41, "PBEsol": 2.55, "RPBE": 2.75}}}, "agreement": "r²SCAN, r²SCAN+rVV10, PBEsol and RPBE put the static solution energy from F₂ gas from -0.35 to 0.11 eV, a spread of 153% of r²SCAN's value, and differ on its sign.", "log₁₀ of the solubility in this form": {"under F₂": {"100 °C": {"r²SCAN": 0.0, "r²SCAN+rVV10": 0.8, "PBEsol": -1.4, "RPBE": -5.4}, "400 °C": {"r²SCAN": -1.6, "r²SCAN+rVV10": -1.1, "PBEsol": -2.4, "RPBE": -4.6}, "800 °C": {"r²SCAN": -2.2, "r²SCAN+rVV10": -2.0, "PBEsol": -2.8, "RPBE": -4.2}}, "under HF and H₂": {"100 °C": {"r²SCAN": -37.4, "r²SCAN+rVV10": -36.6, "PBEsol": -38.5, "RPBE": -41.2}, "400 °C": {"r²SCAN": -22.5, "r²SCAN+rVV10": -22.0, "PBEsol": -23.1, "RPBE": -24.6}, "800 °C": {"r²SCAN": -15.5, "r²SCAN+rVV10": -15.2, "PBEsol": -15.9, "RPBE": -16.8}}}, "r²SCAN's lowest form": {"form": "The guest lies 1.28 Å from the nearest site, which is one of Al.", "guest's nearest atoms' distances, Å": {"Al": [1.72, 2.09, 2.09], "Ru": [2.22]}, "guest's Bader charge, e": -1.05, "guest's Bader volume, Å³": 9.4, "quanta of the guest's vibrations, meV": [15, 20, 72], "relaxation volume, Å³": 12.6, "strain energy of the fixed cell, eV": 0.06, "atoms around the guest (x y z from it, Å)": "Al 0.00 0.26 -1.70; Al -1.57 -1.33 0.36; Al 1.57 -1.33 0.36; Ru 0.00 0.30 2.20; Al -1.59 1.84 0.37; Al 1.59 1.84 0.37; Al 0.00 -2.81 -1.29; Ru 0.00 -2.80 1.62; Al -3.04 0.24 -1.27; Al 3.04 0.24 -1.27; Ru -1.57 -1.32 -2.60; Ru 1.57 -1.32 -2.60; Ru -3.03 0.25 1.60; Ru 3.03 0.25 1.60"}}, "at the Al vacancy": {"site": "Al has 2 kinds of site, and its lowest vacancy found is on the Wyckoff site 4e with or without the guest.", "lone vacancy's formation energy, eV": {"r²SCAN": 3.29, "r²SCAN+rVV10": 3.36, "PBEsol": 3.15, "RPBE": 2.9}, "solution energy, with the making of the vacancy, eV": {"from F₂ gas": {"static": {"r²SCAN": 1.26, "r²SCAN+rVV10": 1.21, "PBEsol": 1.22, "RPBE": 1.35}, "with zero-point energies": {"r²SCAN": 1.26, "r²SCAN+rVV10": 1.22, "PBEsol": 1.23, "RPBE": 1.36}}, "from HF, leaving H₂": {"static": {"r²SCAN": 4.08, "r²SCAN+rVV10": 4.03, "PBEsol": 4.02, "RPBE": 4.05}, "with zero-point energies": {"r²SCAN": 4.01, "r²SCAN+rVV10": 3.95, "PBEsol": 3.95, "RPBE": 3.98}}}, "binding energy, eV": {"static": {"r²SCAN": 1.74, "r²SCAN+rVV10": 1.79, "PBEsol": 1.74, "RPBE": 1.65}, "with zero-point energies": {"r²SCAN": 1.75, "r²SCAN+rVV10": 1.81, "PBEsol": 1.76, "RPBE": 1.67}}, "agreement": "r²SCAN, r²SCAN+rVV10, PBEsol and RPBE put the static binding energy from 1.65 to 1.79 eV, a spread of 8% of r²SCAN's value.", "log₁₀ of the vacancies per host atom that would trap half of the guests": {"100 °C": {"r²SCAN": -24.0, "r²SCAN+rVV10": -24.8, "PBEsol": -24.1, "RPBE": -22.9}, "400 °C": {"r²SCAN": -13.6, "r²SCAN+rVV10": -14.0, "PBEsol": -13.6, "RPBE": -12.9}, "800 °C": {"r²SCAN": -8.7, "r²SCAN+rVV10": -9.0, "PBEsol": -8.7, "RPBE": -8.3}}, "in r²SCAN": {"form": "The guest lies 0.93 Å from the nearest site, which is one of Al. Site with no atom of its own within 0.7 Å: Al (0.9 Å from the guest).", "guest's nearest atoms' distances, Å": {"Al": [2.02, 2.02, 2.55, 2.55], "Ru": [2.24]}, "guest's Bader charge, e": -0.92, "guest's Bader volume, Å³": 10.0, "quanta of the guest's vibrations, meV": [18, 23, 37], "relaxation volume, Å³": -1.7, "strain energy of the fixed cell, eV": 0.0, "atoms around the guest (x y z from it, Å)": "Al -1.50 1.15 -0.70; Al 1.50 1.15 -0.70; Ru 0.00 -0.38 -2.21; Al -1.53 -1.91 -0.72; Al 1.53 -1.91 -0.72; Ru 1.51 1.15 2.13; Ru -1.51 1.15 2.13; Al 0.00 2.77 0.89; Ru 1.53 -1.89 2.12; Ru -1.53 -1.89 2.12; Al 3.08 -0.37 0.87; Al -3.08 -0.37 0.87; Ru 0.00 2.69 -1.99"}}, "at the Ru vacancy": {"lone vacancy's formation energy, eV": {"r²SCAN": 2.67, "r²SCAN+rVV10": 2.72, "PBEsol": 2.42, "RPBE": 2.34}, "solution energy, with the making of the vacancy, eV": {"from F₂ gas": {"static": {"r²SCAN": -0.78, "r²SCAN+rVV10": -0.81, "PBEsol": -0.8, "RPBE": -0.52}, "with zero-point energies": {"r²SCAN": -0.77, "r²SCAN+rVV10": -0.8, "PBEsol": -0.8, "RPBE": -0.51}}, "from HF, leaving H₂": {"static": {"r²SCAN": 2.05, "r²SCAN+rVV10": 2.01, "PBEsol": 2.0, "RPBE": 2.17}, "with zero-point energies": {"r²SCAN": 1.97, "r²SCAN+rVV10": 1.94, "PBEsol": 1.92, "RPBE": 2.11}}}, "binding energy, eV": {"static": {"r²SCAN": 3.15, "r²SCAN+rVV10": 3.18, "PBEsol": 3.04, "RPBE": 2.96}, "with zero-point energies": {"r²SCAN": 3.16, "r²SCAN+rVV10": 3.19, "PBEsol": 3.05, "RPBE": 2.98}}, "agreement": "r²SCAN, r²SCAN+rVV10, PBEsol and RPBE put the static binding energy from 2.96 to 3.18 eV, a spread of 7% of r²SCAN's value.", "log₁₀ of the vacancies per host atom that would trap half of the guests": {"100 °C": {"r²SCAN": -42.6, "r²SCAN+rVV10": -43.0, "PBEsol": -41.1, "RPBE": -40.1}, "400 °C": {"r²SCAN": -23.6, "r²SCAN+rVV10": -23.9, "PBEsol": -22.8, "RPBE": -22.2}, "800 °C": {"r²SCAN": -14.8, "r²SCAN+rVV10": -15.0, "PBEsol": -14.3, "RPBE": -14.0}}, "in r²SCAN": {"form": "The guest lies 1.29 Å from the nearest site, which is one of Ru. Site with no atom of its own within 0.7 Å: Ru (1.3 Å from the guest).", "guest's nearest atoms' distances, Å": {"Al": [1.82, 2.23, 2.23, 2.23, 2.23]}, "guest's Bader charge, e": -1.06, "guest's Bader volume, Å³": 10.9, "quanta of the guest's vibrations, meV": [16, 16, 50], "relaxation volume, Å³": 3.8, "strain energy of the fixed cell, eV": 0.01, "atoms around the guest (x y z from it, Å)": "Al 0.00 0.00 1.82; Al 1.58 -1.58 -0.07; Al -1.58 -1.58 -0.07; Al 1.58 1.58 -0.07; Al -1.58 1.58 -0.07; Ru 3.09 0.00 -1.31; Ru -3.09 0.00 -1.31; Ru 0.00 -3.09 -1.31; Ru 0.00 3.09 -1.31; Al 0.00 3.05 1.54; Al -3.05 0.00 1.54; Al 3.05 0.00 1.54; Al 0.00 -3.05 1.54"}}}, "run_times": ["a perfect crystal, relaxed in r²SCAN in VASP, 4 runs (1 to 5 atoms): 50 to 1,360 s each on 32 vCPUs (AMD EPYC).", "a perfect crystal, relaxed in PBEsol in VASP, 3 runs (1 to 5 atoms): 27 to 375 s each on 32 vCPUs (AMD EPYC).", "a perfect crystal, relaxed in RPBE in VASP, 3 runs (1 to 5 atoms): 27 to 685 s each on 32 vCPUs (AMD EPYC).", "a perfect crystal, relaxed in r²SCAN+rVV10 in VASP, 3 runs (1 to 5 atoms): 52 to 811 s each on 32 vCPUs (AMD EPYC, Intel Xeon).", "a reference gas, relaxed in r²SCAN in VASP, with its vibrations, 3 runs (2 atoms): 197 to 355 s each on 16 vCPUs (AMD EPYC, Intel Xeon).", "a reference gas, relaxed in PBEsol in VASP, with its vibrations, 3 runs (2 atoms): 142 to 195 s each on 16 vCPUs (AMD EPYC, Intel Xeon).", "a reference gas, relaxed in RPBE in VASP, with its vibrations, 3 runs (2 atoms): 90 to 153 s each on 16 vCPUs (AMD EPYC).", "a reference gas, relaxed in r²SCAN+rVV10 in VASP, with its vibrations, 3 runs (2 atoms): 550 to 829 s each on 16 vCPUs (AMD EPYC).", "single points in r²SCAN and r²SCAN+rVV10 in VASP, with Bader charges by critic2, and r²SCAN's levels on the fine mesh, 8 runs (124 to 126 atoms): 1,997 to 8,728 s each on 32 vCPUs (AMD EPYC, Intel Xeon).", "a PBEsol single point in VASP, on the coarse mesh, 8 runs (124 to 126 atoms): 636 to 1,014 s each on 16 vCPUs (AMD EPYC).", "a RPBE single point in VASP, on the coarse mesh, 8 runs (124 to 126 atoms): 545 to 1,156 s each on 16 vCPUs (AMD EPYC, Intel Xeon).", "a search for forms and paths with the learned potential PET-MAD-S 1.6, which only proposes structures (126 atoms): 758 s on 8 vCPUs (Intel Xeon).", "a search for forms and paths with the learned potential PET-OMat-S 1.0, which only proposes structures (126 atoms): 464 s on 8 vCPUs (Intel Xeon).", "the choice of the next runs, with any further paths from the learned potential PET-MAD-S 1.6, 5 runs: 3 to 388 s each on 4 vCPUs (AMD EPYC, Intel Xeon).", "a r²SCAN single point in VASP, to screen a proposed structure, 37 runs (124 to 126 atoms): 380 to 1,940 s each on 16 vCPUs (AMD EPYC, Intel Xeon).", "a r²SCAN relaxation in VASP, with the guest's force constants, 6 runs (125 to 126 atoms): 2,129 to 5,371 s each on 32 vCPUs (AMD EPYC).", "a r²SCAN search for a saddle in VASP, with the guest's force constants and a descent to its ends, 3 runs (126 atoms): 882 to 7,537 s each on 32 vCPUs (AMD EPYC).", "PBEsol single points in VASP, with and without spin, 4 runs (125 to 126 atoms): 1,405 to 1,470 s each on 16 vCPUs (AMD EPYC).", "a search for single sites' forms with the learned potential PET-MAD-S 1.6, which only proposes structures, 2 runs (124 atoms): 373 to 546 s each on 4 vCPUs (AMD EPYC).", "a search for single sites' forms with the learned potential PET-OMat-S 1.0, which only proposes structures, 2 runs (124 atoms): 271 to 340 s each on 4 vCPUs (AMD EPYC).", "a r²SCAN relaxation in VASP, 3 runs (124 atoms): 877 to 1,024 s each on 32 vCPUs (AMD EPYC).", "a search for the guest's forms at a vacancy with the learned potential PET-MAD-S 1.6, which only proposes structures, 4 runs (125 atoms): 244 to 519 s each on 8 vCPUs (AMD EPYC).", "a search for the guest's forms at a vacancy with the learned potential PET-OMat-S 1.0, which only proposes structures, 2 runs (125 atoms): 196 to 213 s each on 8 vCPUs (AMD EPYC)."]}